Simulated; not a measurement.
{"reaction": "TiCl4 + HI → TiCl3I + HCl", "what": "Protolysis in the gas: the I of HI takes the place of Cl on Ti, and that leaves with its H.", "about": "One reaction of two uncharged molecules in the gas. The first is a precursor for atomic layer or chemical vapour deposition, a fragment of one or the product of its earlier exchanges, and the other a co-reactant, etchant, by-product or radical that it may meet. Such reactions run where doses overlap, and are only analogues of those on a surface. The reaction was listed by rule, so the same pair may react faster in another way, and its molecules may never have been made. Each is taken as a monomer, though some, such as BH3 and many of Al's, dimerise. Formulas show which atoms are joined, and no multiple bonds.", "method": {"program": "PySCF 2.15.1, in Gaussian basis sets with density fitting. Elements beyond Kr have scalar-relativistic core potentials, and lighter ones no relativity.", "search": "The learned potential OrbMol-v2 searched each molecule's shapes, conformers and spins. It sought the path from random guesses with the bonds half made, and by drawing the free molecules together, and followed each saddle down on both sides. Isomers of one complex are taken to interconvert freely.", "structures": "The lowest few forms of each molecule and the lowest path's saddles were relaxed in ωB97X-D3(BJ), in def2-TZVP with def2-SVP on C and H. So were that path's intermediates, and the reactants' complex and the deepest one where the potential binds them by over 34 kJ/mol, in one whole spin. That functional also gave the harmonic vibrations (by finite differences), the dipoles, the Mayer bond orders and the Hirshfeld charges, whose free atoms are spherical, spin-restricted Hartree–Fock ones.", "energies": "Single points on those structures in def2-TZVPD, with no counterpoise correction. ωB97M-V is the main method, and each molecule has the spin that is lowest in it. Open shells are unrestricted, and so is a singlet saddle, pair's complex or molecule with a partly filled d shell, where ωB97X-D3(BJ) finds that lower. Those states were tested for stability only in that functional, from which the others start. The d⁰ molecules of Cr, Ru and Os were tested too, unless a doubt says otherwise, but are taken as open shells only where all four functionals prefer that by 8 kJ/mol or more, since exact exchange favours it. Other singlet molecules are restricted and untested. r²SCAN has no exact exchange, and usually puts barriers too low. Spin–orbit coupling is left out, but for the levels of free O, OH and halogen atoms, which are from separate first-order PBE0 runs in our DFT code.", "CCSD(T)": "On restricted Hartree–Fock orbitals with a frozen core, in def2-TZVPP, plus MP2's change on going to def2-QZVPP. It isn't extrapolated to a complete basis. Transition metals' outer s and p shells, and the d shells of Ga to Br and In to I, are correlated in these valence bases with no counterpoise correction, which overbinds their saddles and complexes (by up to 26 kJ/mol, or 39%, in a few tests in MP2).", "thermal_terms": "Ideal gases at 1 bar, of rigid rotors with unscaled harmonic vibrations, each in one conformer. The entropy of modes under about 100 cm⁻¹ is damped by Grimme's formula. All the methods share these terms.", "rates": "Transition-state theory from the free reactants over each saddle, with Eckart's tunnelling. That is in series with their meeting, as hard spheres 5 Å across, and with the products' parting, by detailed balance with such a meeting (or for a single product, with its falling apart at kT/h). They're forward rates, in the limit of high pressure, with any complex in a steady state. An error of 10 kJ/mol changes one eightfold at 300 °C. The shared entropies' error can be tenfold too, and isn't in the spread."}, "known_errors": ["Against measurements on small molecules, ωB97M-V missed three of our five marks. Its reaction enthalpies are off by 7 kJ/mol on average (8%) in 27 cases with no transition metal, which passed, and by 20 (24%) in 14 with one, which missed. Its 16 rates of abstraction are off threefold on average, which passed. Its 12 other rates are off twentyfold, and their changes between like cases by 106%, which missed. The worst are its only two of transition metals: Ti(NMe2)4 with NH3 is ten million times too slow, for no known reason, and Fe(CO)4 with H2, which changes spin, 20,000 times too fast. Its 20 activation energies are off by 7 kJ/mol (42%), which missed. In that order CCSD(T), which lacks that Ti case, is off by 6%, 16%, elevenfold, eightfold and 21%. Four more cases have no calculated rate. Nearly all the rates are of silanes and germanes, and none is of Mo, W, Ru, Rh or Ir, nor of an exchange between centres, a silylation, an addition to an oxo or a transfer of O.", "In 47 random cases with a rate, most of them small, a separate search from other random starts gave one over ten times higher in 1 (2%), by 300,000 times, and over ten times lower in 2.", "DFT refines only the potential's lowest saddle for a stage, unless that fails. "], "molecules": {"TiCl4": {"spin": "singlet", "reacting_bonds": ["Ti–Cl 2.16 Å, order 1.20"], "dipole_D": 0.0, "symmetry_number": 12}, "HI": {"spin": "singlet", "reacting_bonds": ["H–I 1.61 Å, order 0.99"], "dipole_D": 0.51, "symmetry_number": 1}, "TiCl3I": {"spin": "singlet", "reacting_bonds": ["Ti–I 2.50 Å, order 1.30"], "dipole_D": 0.55, "symmetry_number": 3}, "HCl": {"spin": "singlet", "reacting_bonds": ["H–Cl 1.28 Å, order 0.99"], "dipole_D": 1.26, "symmetry_number": 1}}, "reaction_enthalpy_at_298_K_kJ_mol": {"ωB97M-V": 14.6, "PW6B95-D3(BJ)": 7.7, "PBE0-D3(BJ)": 7.5, "r²SCAN-D4": 10.8, "CCSD(T)": 4.0, "range": "10.6 kJ/mol, 119% of their mean size", "signs": "agree"}, "of_which_zero_point_kJ_mol": 2.0, "reaction_entropy_at_298_K_J_mol_K": 8.8, "ωB97M-V_reaction_free_energy_at_1_bar_kJ_mol": {"100 °C": 11.5, "200 °C": 11.0, "300 °C": 10.5, "400 °C": 10.1}, "paths": [{"whole_spin": "singlet", "tries": 192, "path": "The lowest found. A lower one may exist.", "stages": [{"saddle_between": "the reactants' complex and the products' complex, by descents in DFT", "imaginary_mode_cm-1": "567i", "enthalpy_over_the_free_reactants_at_298_K_kJ_mol": {"ωB97M-V": 72.8, "PW6B95-D3(BJ)": 58.5, "PBE0-D3(BJ)": 49.2, "r²SCAN-D4": 49.2, "CCSD(T)": 64.6, "range": "23.6 kJ/mol, 40% of their mean size", "signs": "agree"}, "of_which_zero_point_kJ_mol": -3.1, "entropy_at_298_K_J_mol_K": -124.8, "parting": ["Ti–Cl 2.41 Å, order 0.71", "H–I 1.84 Å, order 0.51"], "forming": ["Ti–I 2.85 Å, order 0.66", "H–Cl 1.58 Å, order 0.41"], "charge_on_the_first_reactants_atoms_e": -0.04, "structure_Å": "Ti 0.00 0.00 0.00; Cl -0.26 -0.17 2.13; Cl 2.16 0.60 -0.88; Cl -1.91 0.12 -0.99; Cl 0.53 -2.05 -0.50; I 0.04 2.85 0.17; H 1.52 1.98 -0.49"}]}], "rates": {"°C": [100, 200, 300, 400], "log10_rate_constant_cm3_per_molecule_and_s": {"ωB97M-V": [-23.1, -20.8, -19.3, -18.2], "PW6B95-D3(BJ)": [-21.1, -19.2, -18.0, -17.0], "PBE0-D3(BJ)": [-19.8, -18.2, -17.1, -16.3], "r²SCAN-D4": [-19.8, -18.2, -17.1, -16.3], "CCSD(T)": [-21.9, -19.9, -18.5, -17.5], "range": [3.3, 2.6, 2.2, 1.9]}, "ωB97M-V_log10_chance_per_collision": [-13.5, -11.2, -9.8, -8.7], "ωB97M-V_limited_at_300_°C_by": "a saddle", "ωB97M-V_tunnelling_factor_at_the_highest_saddle": [1.2, 1.1, 1.1, 1.1]}, "run_times": ["search over shapes, conformers and spins, with the learned potential OrbMol-v2, 4 runs (2 to 5 atoms): 7 to 20 s each on 4 vCPUs (AMD EPYC, Intel Xeon).", "ωB97X-D3(BJ) relaxations and vibrations, and single points in four functionals, in PySCF, 2 runs (5 atoms): 186 to 190 s each on 8 vCPUs (AMD EPYC).", "ωB97X-D3(BJ) relaxations and vibrations, and single points in four functionals, in PySCF, 2 runs (2 atoms): 8 to 11 s each on 4 vCPUs (AMD EPYC).", "search for a reaction's path, with the learned potential OrbMol-v2, 2 runs (7 atoms): 108 to 140 s each on 16 vCPUs (Intel Xeon).", "ωB97X-D3(BJ) saddle search and vibrations, and single points in four functionals, in PySCF (7 atoms): 1,462 s on 8 vCPUs (Intel Xeon).", "CCSD(T) in a triple-zeta basis, and MP2 in that and a quadruple-zeta one, in PySCF (7 atoms): 1,391 s on 16 vCPUs (AMD EPYC).", "CCSD(T) in a triple-zeta basis, and MP2 in that and a quadruple-zeta one, in PySCF, 2 runs (5 atoms): 423 to 821 s each on 8 vCPUs (AMD EPYC).", "CCSD(T) in a triple-zeta basis, and MP2 in that and a quadruple-zeta one, in PySCF, 2 runs (2 atoms): 4 to 5 s each on 4 vCPUs (AMD EPYC)."]}